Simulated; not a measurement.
{"what": "One Ar atom of 50 eV hits Si(100)-(2×1), with one H on each dimer atom, along the normal, as an ion from a plasma would", "aimed_at": "point 1 of an evenly scattered sequence", "series": "Other records change one of the energy, the projectile, the angle, the aim and the surface.", "method": "Born–Oppenheimer dynamics on r²SCAN forces from plane-wave PAW DFT in VASP, at a cutoff of 400 eV, with the PAW files Si_GW, H_GW and Ar_GW, the Γ point, Gaussian smearing of 0.08 eV and no dipole correction. Our script moved the atoms by velocity Verlet, with a varying time step. The slab was relaxed in r²SCAN, to forces of 0.04 eV/Å, and starts at rest, with no thermal or zero-point motion. The Ar arrives as a neutral atom with 50 eV far from the surface, and stands for an ion that has been neutralised on its way in. The atoms at the slab's back are on weak springs, with friction and a mass of at least 16 daltons, so that they take up the shock as a deep solid would. Atoms over 6.1 Å to the side of the first contact have a weaker friction, which takes up what would have spread sideways, unless the projectile has touched them or they're off their sites. Spin-polarised states are tried as atoms come loose. They're also tried every 70 steps while a bond is broken. If a trial's state is lower, and the atom or group that gains the moment is loose, that gets the difference back as motion, having been pulled back by too high a state. Otherwise the difference is lost. Whatever comes clear of the slab is taken out of the cell, and its energy is corrected for the rest of its way by calculating it and the slab apart. The run ends 60 fs after the last atom had 1 eV or was on its way out, or at a limit of time or steps. It goes on for up to 510 fs after the hardest collision while a halogen, or a projectile heavier than He, is driven in and most of the energy is potential, since it may then rebound. If a bond has changed, an atom other than H is over 2 Å from its place, or the slab has gained or lost an atom, it's then relaxed with its back held, which is a sudden quench.", "surface": "The slab was cut from the bulk crystal, with 7 atomic layers and an H-capped back. The lowest 2 layers and their H are held. This is the flat monohydride, whereas a wafer that was last cleaned in HF is rougher and richer in H. For this impact it was repeated sideways, to 2 times the area and thickened by 2.7 Å of its crystal. The cell is Si₁₄₄H₄₈, over 236 Å², and 13.1 Å thick. Here only 64 atoms count as its back, and the rest are free.", "known_errors": "This is one trajectory, and no yield or mean. The first collision changes smoothly with the aim and the energy, but what leaves and what damage stays can change wholly with a shift of a few tenths of an Å, as a real surface's vibrations would bring. The surface is undamaged, where one under a plasma is soon disordered. The electrons stay in their ground state, so an ion's neutralisation energy and any heating of the electrons are left out. Along the part of its path that lies no more than 1 Å outside the slab, Lindhard and Scharff's formula puts the projectile's loss to them at 2.0 eV (4% of its energy), which is only a rough guide for so slow an atom. The usual cells' sizes and frictions were tested with the learned potential NEP89 and a ZBL repulsion, on 780 impacts of Ar at 25 to 75 eV on 13 surfaces, against cells of about 800 to 1,500 atoms, which for the amorphous ones were wider but no deeper. The projectile's fate was the same in 97%, and the energy that it kept differed by a mean 0.4% of the impact's. Where either cell lost an atom off its top, both lost as many in about 70%. The counts of broken bonds differed by 28% of their mean. This sort of impact hasn't been checked against measurements.", "depths": "Depths count down from the host's top, which is the highest atom of its own elements in the slab at rest, outside any loose molecule, and are negative above that. Bonds are judged by distance.", "first_atoms_near_the_line_of_flight_in_r²SCAN": [{"atom": "Si", "depth_Å": 1.22, "off_the_line_by_Å": 1.92, "bonded_to": "4 Si", "its_shortest_bond_Å": 2.35}, {"atom": "Si", "depth_Å": 2.45, "off_the_line_by_Å": 0.14, "bonded_to": "4 Si", "its_shortest_bond_Å": 2.38}, {"atom": "Si", "depth_Å": 3.84, "off_the_line_by_Å": 1.84, "bonded_to": "4 Si", "its_shortest_bond_Å": 2.37}, {"atom": "Si", "depth_Å": 6.65, "off_the_line_by_Å": 1.81, "bonded_to": "4 Si", "its_shortest_bond_Å": 2.34}], "outcome_in_r²SCAN": "The Ar hasn't left by the end, when it's 3.2 Å beneath the host's top, with 0.0 eV of kinetic energy. Knocked out through the back: Si. The impact reaches the slab's back, so the slab wasn't relaxed.", "the_trajectory_in_r²SCAN": {"fs": 538, "steps": 312, "the_projectile's_greatest_depth_Å": 3.74, "its_closest_approaches_Å": {"H": 2.74, "Si": 1.38}, "falls_to_a_lower_electronic_state": ["0.20 eV at 65 fs", "0.35 eV at 104 fs, of which 0.35 went back into motion"], "what_came_clear": [{"what": "Si", "through": "the back", "clear_after_fs": 111, "from_depths_Å": [8.0], "kinetic_energy_far_away_eV": 23.39, "degrees_from_the_normal": 10, "cost_of_the_rest_of_its_way_when_taken_out_eV": 0.09}], "greatest_kinetic_energy_of_one_of_the_slab's_atoms_eV": {"Si": {"in_the_trajectory": 36.47, "from_a_head-on_collision_of_two_free_atoms": 48.48}, "H": {"in_the_trajectory": 0.08, "from_a_head-on_collision_of_two_free_atoms": 4.8, "note": "This leaves out the H atoms at the slab's back, which were given a mass of 16 daltons."}}, "where_the_energy_is_at_the_end_eV": {"the_motion_of_all_that_left": 23.39, "the_motion_of_all_that_stayed": 2.74, "potential_energy": 13.05, "taken_up_by_friction": 10.46, "lost_in_changes_of_electronic_state": 0.39, "lost_by_the_total's_error": -0.03}, "some_steps": {"columns": ["fs", "the projectile's depth, Å", "its kinetic energy, eV", "its nearest atom, Å", "the slab's kinetic energy, eV", "the potential energy, eV"], "rows": [[0.8, -2.72, 50.02, "H 3.02", 0.0, -0.01], [5.0, -2.07, 49.97, "H 2.80", 0.0, 0.03], [9.2, -1.42, 49.81, "H 2.74", 0.0, 0.21], [13.4, -0.77, 49.18, "Si 2.77", 0.01, 0.85], [17.7, -0.12, 46.91, "Si 2.36", 0.03, 3.11], [22.1, 0.53, 40.97, "Si 1.95", 0.31, 8.79], [27.0, 1.16, 23.75, "Si 1.42", 4.69, 21.67], [28.2, 1.28, 16.1, "Si 1.38", 9.73, 24.43], [122.5, 2.83, 0.22, "Si 3.39", 3.93, 20.31], [247.9, 3.39, 0.06, "Si 2.42", 4.0, 15.5], [373.3, 3.66, 0.07, "Si 2.87", 3.29, 14.32], [498.7, 3.31, 0.06, "Si 2.61", 2.88, 13.35]]}}, "the_hardest_collision": {"about": "The step with the greatest force on the projectile, before anything had left. Its potential energy counts from the slab at rest and the projectile far away, and is a single point in each method on r²SCAN's structures. ", "fs": 28.2, "depth_Å": 1.28, "nearest_atom": "Si", "distance_Å": 1.38, "r²SCAN_force_eV_per_Å": 70.9, "the_projectile's_kinetic_energy_eV": 16.1, "potential_energy_eV": {"r²SCAN": 24.43, "r²SCAN+rVV10": 24.25, "PBEsol": 23.41, "RPBE": 24.98}, "the_methods'_spread": "1.57 eV, which is 3% of the impact's energy"}, "starting_structure": {"about": "36 atoms at and beneath the first contact, relaxed in r²SCAN. All places are in Cartesian Å, with x and y from the aim, and z from the host's top. The line of flight crosses x = y = 0 at z = 3.39.", "cell": [[10.872, 10.872, 0.0], [-10.872, 10.872, 0.0], [0.0, 0.0, 27.1]], "r²SCAN_gap_on_these_k-points_eV": 1.33, "atoms": ["H 2.71 -0.12 1.39", "H -0.01 -2.83 1.39", "H -0.27 2.87 1.40", "H -2.99 0.15 1.40", "Si -0.65 3.24 0.00", "Si -3.37 0.52 0.00", "Si 4.79 -2.19 0.00", "Si 2.07 -4.91 0.00", "Si 3.08 -0.49 -0.01", "Si 0.37 -3.21 -0.01", "Si -2.35 4.94 -0.01", "Si -5.07 2.23 -0.01", "Si -1.58 1.45 -1.21", "Si 1.14 4.17 -1.21", "Si -4.29 -1.27 -1.21", "Si 3.86 -3.98 -1.21", "Si 1.30 -1.42 -1.22", "Si 4.01 1.30 -1.22", "Si -1.42 -4.14 -1.22", "Si -0.14 0.02 -2.45", "Si 2.58 2.73 -2.45", "Si -2.86 -2.70 -2.45", "Si 2.58 -2.71 -2.71", "Si -2.85 2.73 -2.71", "Si 5.30 0.01 -2.71", "Si -0.14 -5.43 -2.71", "Si 1.22 1.37 -3.84", "Si -1.50 -1.35 -3.84", "Si 3.94 -1.35 -4.03", "Si 1.22 -4.07 -4.03", "Si -1.49 4.09 -4.03", "Si -4.21 1.37 -4.03", "Si 2.55 0.04 -5.29", "Si -0.16 -2.68 -5.29", "Si -0.11 2.70 -5.30", "Si -2.82 -0.02 -5.30"]}, "run_times": ["r²SCAN relaxation in VASP (192 atoms): 1,666 s on 32 vCPUs (AMD EPYC).", "single points of a free atom or molecule in VASP, in several spin states (r²SCAN), 2 runs (1 atoms): 32 to 36 s each on 16 vCPUs (AMD EPYC, Intel Xeon).", "a leg of a r²SCAN trajectory in VASP, 7 runs (193 atoms): 2,805 to 7,538 s each on 32 vCPUs (AMD EPYC, Intel Xeon).", "single points in VASP (r²SCAN, r²SCAN+rVV10, PBEsol, RPBE), 2 runs (192 to 193 atoms): 317 to 440 s each on 32 vCPUs (AMD EPYC).", "single points of a free atom or molecule in VASP, in several spin states (r²SCAN, r²SCAN+rVV10, PBEsol, RPBE) (1 atoms): 54 s on 16 vCPUs (AMD EPYC).", "r²SCAN single point in VASP, with Bader's charges by critic2 (192 atoms): 299 s on 32 vCPUs (Intel Xeon)."]}